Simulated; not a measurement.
{"formula": "SrPdIn2Sn", "space_group": "I4mm", "property": "Bader charges", "method": {"name": "r²SCAN, with Bader's analysis of the density", "program": "our DFT code", "known_error": "In our tests on over 100 crystals, our DFT code's and VASP's mean charges of an element differed by 0.01 e in the median, and by about 0.3 e at most, in perchlorates, where our DFT code's match a calculation with all the electrons."}, "notes": ["A Bader charge is not an oxidation state: in a salt it's usually smaller, and in an alloy it also counts how the atoms share the space.", "Our own script averages the atoms' charges, and gives any maximum of the density on a bond between two like atoms of a non-metal or metalloid to those atoms.", "Electrons between the atoms, as in an electride, count as an atom's unless the density has a maximum there.", "The values leave out spin–orbit coupling."], "structure": {"cell": {"a": 4.593, "c": 12.19}, "sites": [["Sr", "2a", 0, 0, 0], ["Pd", "2a", 0, 0, 0.3816], ["In", "4b", 0, 0.5, 0.2632], ["Sn", "2a", 0, 0, 0.5989]], "relaxed_in": "r²SCAN", "starting_structure": "a guess, made by putting other elements into another crystal's structure, and relaxing or resizing it with learned potentials"}, "values": {"mean_charges_e": {"Sr": 1.41, "Pd": -1.0, "In": 0.14, "Sn": -0.7}, "mean_basin_volumes_Å3": {"Sr": 20.6, "Pd": 25.8, "In": 24.6, "Sn": 33.0}}, "ground_state": {"method": "r²SCAN", "program": "our DFT code", "energy_above_hull_meV_per_atom": 0, "magnetic_order": "none"}, "run_times": {"this_property": ["Our DFT code, r²SCAN single point with Bader charges (5 atoms, 800 k-points): 16 s on 4 vCPUs (AMD EPYC)."]}}